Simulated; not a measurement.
{"reaction": "Hf(CH3O)4 + HBr → Hf(CH3O)3Br + CH3OH", "what": "Protolysis in the gas: the Br of HBr takes the place of CH3O on Hf, and that leaves with its H.", "about": "One reaction of two uncharged molecules in the gas. The first is a precursor for atomic layer or chemical vapour deposition, a fragment of one or the product of its earlier exchanges, and the other a co-reactant, etchant, by-product or radical that it may meet. Such reactions run where doses overlap, and are only analogues of those on a surface. The reaction was listed by rule, so the same pair may react faster in another way, and its molecules may never have been made. Each is taken as a monomer, though some, such as BH3 and many of Al's, dimerise. Formulas show which atoms are joined, and no multiple bonds.", "method": {"program": "PySCF 2.15.1, in Gaussian basis sets with density fitting. Elements beyond Kr have scalar-relativistic core potentials, and lighter ones no relativity.", "search": "The learned potential OrbMol-v2 searched each molecule's shapes, conformers and spins. It sought the path from random guesses with the bonds half made, and by drawing the free molecules together, and followed each saddle down on both sides. Isomers of one complex are taken to interconvert freely.", "structures": "The lowest few forms of each molecule and the lowest path's saddles were relaxed in ωB97X-D3(BJ), in def2-TZVP with def2-SVP on C and H. So were that path's intermediates, and the reactants' complex and the deepest one where the potential binds them by over 34 kJ/mol, in one whole spin. That functional also gave the harmonic vibrations (by finite differences), the dipoles, the Mayer bond orders and the Hirshfeld charges, whose free atoms are spherical, spin-restricted Hartree–Fock ones.", "energies": "Single points on those structures in def2-TZVPD, with no counterpoise correction. ωB97M-V is the main method, and each molecule has the spin that is lowest in it. Open shells are unrestricted, and so is a singlet saddle, pair's complex or molecule with a partly filled d shell, where ωB97X-D3(BJ) finds that lower. Those states were tested for stability only in that functional, from which the others start. The d⁰ molecules of Cr, Ru and Os were tested too, unless a doubt says otherwise, but are taken as open shells only where all four functionals prefer that by 8 kJ/mol or more, since exact exchange favours it. Other singlet molecules are restricted and untested. r²SCAN has no exact exchange, and usually puts barriers too low. Spin–orbit coupling is left out, but for the levels of free O, OH and halogen atoms, which are from separate first-order PBE0 runs in our DFT code.", "CCSD(T)": "On restricted Hartree–Fock orbitals with a frozen core, in def2-TZVPP, plus MP2's change on going to def2-QZVPP. It isn't extrapolated to a complete basis. Transition metals' outer s and p shells, and the d shells of Ga to Br and In to I, are correlated in these valence bases with no counterpoise correction, which overbinds their saddles and complexes (by up to 26 kJ/mol, or 39%, in a few tests in MP2).", "thermal_terms": "Ideal gases at 1 bar, of rigid rotors with unscaled harmonic vibrations, each in one conformer. The entropy of modes under about 100 cm⁻¹ is damped by Grimme's formula. All the methods share these terms."}, "known_errors": ["Against measurements on small molecules, ωB97M-V missed three of our five marks. Its reaction enthalpies are off by 7 kJ/mol on average (8%) in 27 cases with no transition metal, which passed, and by 20 (24%) in 14 with one, which missed. Its 16 rates of abstraction are off threefold on average, which passed. Its 12 other rates are off twentyfold, and their changes between like cases by 106%, which missed. The worst are its only two of transition metals: Ti(NMe2)4 with NH3 is ten million times too slow, for no known reason, and Fe(CO)4 with H2, which changes spin, 20,000 times too fast. Its 20 activation energies are off by 7 kJ/mol (42%), which missed. In that order CCSD(T), which lacks that Ti case, is off by 6%, 16%, elevenfold, eightfold and 21%. Four more cases have no calculated rate. Nearly all the rates are of silanes and germanes, and none is of Mo, W, Ru, Rh or Ir, nor of an exchange between centres, a silylation, an addition to an oxo or a transfer of O.", "In 47 random cases with a rate, most of them small, a separate search from other random starts gave one over ten times higher in 1 (2%), by 300,000 times, and over ten times lower in 2.", "DFT refines only the potential's lowest saddle for a stage, unless that fails. "], "molecules": {"Hf(CH3O)4": {"spin": "singlet", "reacting_bonds": ["Hf–O 1.93 Å, order 0.98"], "charges_e": ["Hf +0.88"], "dipole_D": 0.02, "symmetry_number": 12}, "HBr": {"spin": "singlet", "reacting_bonds": ["H–Br 1.42 Å, order 0.99"], "dipole_D": 0.95, "symmetry_number": 1}, "Hf(CH3O)3Br": {"spin": "singlet", "reacting_bonds": ["Hf–Br 2.53 Å, order 0.93"], "charges_e": ["Hf +0.80"], "dipole_D": 3.86, "symmetry_number": 3}, "CH3OH": {"spin": "singlet", "reacting_bonds": ["H–O 0.96 Å, order 0.98"], "dipole_D": 1.78, "symmetry_number": 1}}, "reaction_enthalpy_at_298_K_kJ_mol": {"ωB97M-V": -37.6, "PW6B95-D3(BJ)": -38.9, "PBE0-D3(BJ)": -42.9, "r²SCAN-D4": -39.0, "CCSD(T)": -37.6, "range": "5.3 kJ/mol, 14% of their mean size", "signs": "agree"}, "of_which_zero_point_kJ_mol": 13.9, "reaction_entropy_at_298_K_J_mol_K": 14.2, "ωB97M-V_reaction_free_energy_at_1_bar_kJ_mol": {"100 °C": -43.7, "200 °C": -46.2, "300 °C": -48.8, "400 °C": -51.4}, "paths": [{"whole_spin": "singlet", "tries": 224, "path": "The lowest found, which DFT didn't confirm whole, so it has no rate. A lower one may exist.", "stages": [{"no_saddle_in_DFT": "The potential has one between the reactants' complex and the products' complex. DFT converged no saddle from it.", "electronic_energy_of_the_potentials_saddle_over_the_free_reactants_kJ_mol": {"ωB97M-V": -25.1, "PW6B95-D3(BJ)": -25.5, "PBE0-D3(BJ)": -32.6, "r²SCAN-D4": -36.7, "range": "11.6 kJ/mol, 39% of their mean size", "signs": "agree"}}], "lowest_complexes_found": [{"what": "the products' complex", "enthalpy_over_the_free_reactants_at_298_K_kJ_mol": {"ωB97M-V": -99.4, "PW6B95-D3(BJ)": -92.8, "PBE0-D3(BJ)": -97.8, "r²SCAN-D4": -99.7, "range": "6.9 kJ/mol, 7% of their mean size", "signs": "agree"}, "entropy_at_298_K_J_mol_K": -137.0, "parting": ["Hf–O 2.32 Å, order 0.31", "H–Br 2.72 Å, order 0.03"], "forming": ["Hf–Br 2.60 Å, order 0.79", "H–O 0.97 Å, order 0.93"], "charge_on_the_first_reactants_atoms_e": 0.1}]}], "run_times": ["search over shapes, conformers and spins, with the learned potential OrbMol-v2, 4 runs (2 to 21 atoms): 12 to 63 s each on 4 vCPUs (AMD EPYC).", "ωB97X-D3(BJ) relaxations and vibrations, and single points in four functionals, in PySCF, 2 runs (17 to 21 atoms): 1,520 to 1,650 s each on 8 vCPUs (AMD EPYC).", "ωB97X-D3(BJ) relaxations and vibrations, and single points in four functionals, in PySCF, 2 runs (2 to 6 atoms): 10 to 31 s each on 4 vCPUs (AMD EPYC).", "search for a reaction's path, with the learned potential OrbMol-v2, 2 runs (23 atoms): 746 to 1,137 s each on 16 vCPUs (AMD EPYC, Intel Xeon).", "ωB97X-D3(BJ) saddle search and vibrations, and single points in four functionals, in PySCF (23 atoms): 19,907 s on 16 vCPUs (Intel Xeon).", "ωB97X-D3(BJ) relaxation of a complex, its vibrations, and single points in four functionals, in PySCF (23 atoms): 1,723 s on 16 vCPUs (AMD EPYC).", "CCSD(T) in a triple-zeta basis, and MP2 in that and a quadruple-zeta one, in PySCF, 2 runs (17 to 21 atoms): 6,277 to 6,433 s each on 32 vCPUs (AMD EPYC).", "CCSD(T) in a triple-zeta basis, and MP2 in that and a quadruple-zeta one, in PySCF, 2 runs (2 to 6 atoms): 6 to 21 s each on 4 vCPUs (AMD EPYC)."]}